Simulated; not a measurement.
{"formula": "SrGdO(BO3)", "space_group": "Pnma", "property": "magnetic ground state among collinear orders", "method": {"name": "r²SCAN", "program": "dft", "known_error": "On compounds whose moments are Gd's in our tests, it told rightly whether a magnet has a net moment or is an antiferromagnet in 74 of 88, and gave a net moment to 14 of the 68 antiferromagnets. Its competing phases and elements may have used any of our builds. Put on one zero, their energies agreed within 0.13 meV per atom in nine of ten, but about one magnetic run in fifty ended in another state."}, "notes": ["The moments are spins alone, and a site's is that within a sphere whose radius is about 0.4 of its atom's shortest bond.", "The gap in r²SCAN is typically 20 to 30% too narrow, by our tests."], "caution": "Some of these results are doubtful; see the notes after them.", "structure": {"cell": {"a": 10.956, "b": 3.699, "c": 9.707}, "sites": [["Sr", "4c", 0.083, 0.25, 0.1582], ["Gd", "4c", 0.1109, 0.25, 0.5851], ["B", "4c", 0.2063, 0.25, 0.8654], ["O", "4c", 0.0025, 0.25, 0.3859], ["O", "4c", 0.0791, 0.25, 0.8569], ["O", "4c", 0.2618, 0.25, 0.9927], ["O", "4c", 0.274, 0.25, 0.7449]], "relaxed_in": "r²SCAN", "starting_structure": "a guess, made by putting other elements into another crystal's structure, and relaxing or resizing it with learned potentials"}, "values": {"magnetic_order": "antiferromagnetic", "kind_of_order_is_decided_in_this_method": true, "net_moment_μB_per_formula_unit": 0.0, "site_moments_μB": {"Gd": [6.84, -6.84]}, "list_of_orders": [{"order": "the ground state's order (spins opposed in all of the Gd–Gd pairs at 3.47 Å, all at 6.02 Å and none at 6.34 Å)", "energy_meV_per_magnetic_atom": -3.3}, {"order": "spins opposed in all of the Gd–Gd pairs at 3.47 Å, none at 6.02 Å and all at 6.34 Å", "energy_meV_per_magnetic_atom": -3.3}, {"order": "spins opposed in all of the Gd–Gd pairs at 3.47 Å, half at 6.02 Å and half at 6.34 Å", "energy_meV_per_magnetic_atom": -3.3}, {"order": "spins opposed in half of the Gd–Gd pairs at 3.47 Å, half at 6.02 Å and all at 6.34 Å", "energy_meV_per_magnetic_atom": -2.9}, {"order": "parallel spins", "energy_meV_per_magnetic_atom": 0}]}, "ground_state": {"method": "r²SCAN", "program": "dft", "energy_above_hull_meV_per_atom": 0}, "notes_on_the_results": {"notes": ["By their coarse meshes of k-points, the list's energies can be several meV off.", "Spins are opposed in all of the Gd–Gd pairs at 3.47 Å and in none at 3.70 Å. The spins form alternating (100) layers, 2.4 to 3.0 Å apart.", "This is the lowest state found from ten collinear starts. The list's distances and energies, per Gd, are from rougher runs with fewer k-points, on the structure relaxed from parallel spins. With the full k-points, and relaxed only where that promised a gain, this state lies 3.3 meV per Gd below parallel spins. Relaxing this order promised next to no gain, so its structure is the one to which the parallel start relaxed. The list leaves out further states, from −2.9 up."]}}